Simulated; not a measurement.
{"material": "P4/nmm NdOBr(001) on F-43m TiPtGe(110)", "family": "junctions of semiconductors and insulators", "design": {"substrate": "TiPtGe", "film": "NdOBr", "fit": 1}, "method": "One abrupt interface between two stoichiometric slabs in vacuum, at 0 K, with the film strained to the substrate. Indices are on the axes of each space group's standard setting. Each crystal was relaxed beforehand in r²SCAN+rVV10 in VASP. The learned potential PET-MAD ranked its faces and endings, and with D3 chose the arrangement, and but for magnetic metals and some other magnets set the film's thinning and inner displacements and each slab's far face, which DFT holds as they are. r²SCAN+rVV10 in our DFT code (PAW, 480 eV, dipole correction) relaxed up to 6 Å on each side of the interface, and the same atoms of each slab alone, for up to three pairs of endings. The values are those of the pair with the highest work of separation less the cost of its two cuts, which is the potential's less what the bare slabs gain in DFT. Band edges are those of the unstrained bulk crystals in HSE06, plus any spin–orbit shift from r²SCAN in VASP, lined up by the atoms' potentials in each slab's middle, and followed to the interface along any field there.", "check_against_measurements": {"summary": "The valence offsets were compared with published measurements on 103 pairs, whatever face was measured, and the conduction offsets on 40, many of them derived from measured gaps. They were 0.91 and 0.93 eV off (root mean square). Half of the valence offsets were within 0.38 eV, but 19 missed by over 1 eV, and the worst by 3.9 eV. Sorted afterwards, those with a face that is said to be made neutral by a partly filled plane, or with a warning of a field, did no better than predicting no change, and those with a gap of over 6 eV were about 1.2 eV off. The work and the dipole are unchecked. About a fifth of the library was added after this comparison: most of its magnets, ordered alloys and semimetals, every crystal of over 24 atoms, and those with Pr, Nd or a noble gas.", "properties": {"valence offset": {"bar": "missed, with a mean error in a change of 0.92 eV, against a bar of 0.35 and 1.76 for predicting no change", "least_change_taken_as_resolved": "0.95 eV"}, "conduction offset": {"bar": "missed, with a mean error in a change of 0.70 eV, against a bar of 0.35 and 1.42 for predicting no change", "least_change_taken_as_resolved": "0.95 eV"}}}, "known_limit": "Our DFT code often warns that a k-mesh, which is shifted off Γ, lacks the crystal's symmetry. For 107 bulk crystals with that warning, the HSE06 gaps were within 0.1 eV of VASP's. Its effect on the slabs is untested.", "warnings": ["The 4f electrons of Nd are held in the core, as for a trivalent atom, by pslibrary's PAW files with an added f projector that was set by agreement with VASP.", "In real NdOBr, 4f levels can lie inside this gap, which may then be narrower by half an eV or more, and neither code has them.", "Nothing tests how far the two crystals would react in time, or whether this interface could be grown. Other faces, endings or oxygen contents can give very different values."], "caution": "Some of these results are doubtful; see the notes after them.", "substrate": {"formula": "TiPtGe", "space_group": "F-43m", "lattice_lengths_A": [5.937, 5.937, 5.937], "face": "(110)", "cells_in_the_ending": 1, "outer_planes_before_relaxing": "TiPtGe, TiPtGe at 2.1 Å", "on_the_relaxed_bare_face": "each element's outermost atom lies at a depth of 0.0 Å for Ge, 0.1 Å for Ti and 0.2 Å for Pt", "hse06_gap_eV": 1.5, "r2scan_rvv10_gap_without_spin_orbit_coupling_eV": 1.1, "spin_orbit_coupling_included": true, "bare_ionisation_energy_eV": 4.76, "bare_electron_affinity_eV": 3.26}, "film": {"formula": "NdOBr", "space_group": "P4/nmm", "lattice_lengths_A": [4.047, 4.047, 7.501], "face": "(001)", "cells_in_the_ending": 1, "outer_planes_before_relaxing": "Br, Nd at 1.5 Å, O₂ at 2.7 Å", "on_the_relaxed_bare_face": "each element's outermost atom lies at a depth of 0.0 Å for Br, 1.6 Å for Nd and 2.7 Å for O", "note": "The lattice lengths are the unstrained crystal's, and the bare levels the strained film's.", "hse06_gap_eV": 5.5, "r2scan_rvv10_gap_without_spin_orbit_coupling_eV": 4.92, "spin_orbit_coupling_included": true, "bare_ionisation_energy_eV": 7.76, "bare_electron_affinity_eV": 2.26}, "fit": "3 cells of NdOBr(001) on 2 of TiPtGe(110), with [100] along [1-10], in 49.8 Å² and 120 atoms; the film is strained by +3.7% and −2.2% in the plane and −1.1% along its normal", "values": {"valence_offset_eV": -3.56, "conduction_offset_eV": 0.43, "work_of_separation_J_per_m2": 0.45, "shortest_distance_across_A": 2.72, "interface_dipole_eV": -0.56, "alignment": "straddling (type I), with the lower conduction edge in TiPtGe and the higher valence edge in TiPtGe"}, "standard_errors": {}, "definitions": {"valence_offset_eV": "The film's valence edge less the substrate's.", "conduction_offset_eV": "The film's conduction edge less the substrate's.", "work_of_separation_J_per_m2": "The energy to part the interface into two relaxed slabs, with the film still strained.", "shortest_distance_across_A": "The shortest distance between an atom of the substrate and one of the film.", "interface_dipole_eV": "How far joining raises the film's levels against the substrate's, from where a common vacuum level puts them."}, "search": ["the learned potential PET-MAD, with D3's dispersion, relaxed 32 placings, and has a work of separation of 0.63 J/m² for this one", "TiPtGe ends, before relaxing and in one cell of its face, in TiPtGe, TiPtGe at 2.1 Å", "NdOBr ends, before relaxing and in one cell of its face, in Br, Nd at 1.5 Å, O₂ at 2.7 Å", "the potential has no spin, and was given La in place of Nd"], "other_endings": [], "bonding": "shortest distance across 2.72 Å (Br–Ti, the film's atom first); contacts within 1.17 times their covalent radii and 0.7 Å of both atoms' shortest: Br–Ti 4.0 per nm² at 2.72–2.82 Å", "structure": {"cell_A": [[4.198, 0.0, 0.0], [0.0, 11.874, 0.0], [0.0, 0.0, 57.6]], "symbols": "Ti Pt Ge Ti Pt Ge Ti Pt Ge Ti Pt Ge Ti Pt Ge Ti Pt Ge Ti Pt Ge Ti Pt Ge Ti Pt Ge Ti Pt Ge Ti Pt Ge Ti Pt Ge Ti Pt Ge Ti Pt Ge Ti Pt Ge Ti Pt Ge Ti Pt Ge Ti Pt Ge Ti Pt Ge Ti Pt Ge Ti Pt Ge Ti Pt Ge Br Nd O O Nd Br Br Nd O O Nd Br Br Nd O O Nd Br Br Nd O O Nd Br Br Nd O O Nd Br Br Nd O O Nd Br Br Nd O O Nd Br Br Nd O O Nd Br Br Nd O O Nd Br", "substrate_atoms": 66, "positions_from_the_learned_potential_A": [[0.0, 11.85, 6.72], [2.1, 4.44, 6.79], [0.0, 2.99, 6.63], [2.1, 2.96, 8.75], [4.2, 1.47, 8.78], [2.1, 0.02, 8.79], [0.0, 0.0, 10.87], [2.1, 4.46, 10.85], [0.0, 2.97, 10.87], [2.1, 2.97, 12.95], [0.0, 1.48, 12.95], [2.1, 0.0, 12.95], [0.0, 0.0, 15.05], [2.1, 4.45, 15.05], [0.0, 2.97, 15.05], [2.1, 2.97, 17.15], [0.0, 1.48, 17.15], [2.1, 0.0, 17.15], [0.0, 0.0, 19.25], [2.1, 4.45, 19.25], [0.0, 2.97, 19.25], [2.1, 2.97, 21.35], [0.0, 1.48, 21.35], [2.1, 0.0, 21.35], [0.0, 11.86, 23.4], [2.1, 4.48, 23.44], [4.2, 2.99, 23.4], [2.1, 2.96, 25.51], [4.2, 1.48, 25.45], [2.1, 0.06, 25.46], [0.0, 0.09, 27.65], [2.1, 4.43, 27.49], [0.0, 2.96, 27.56], [0.0, 5.91, 6.72], [2.1, 10.37, 6.79], [0.0, 8.92, 6.63], [2.1, 8.89, 8.75], [4.2, 7.41, 8.78], [2.1, 5.96, 8.79], [0.0, 5.94, 10.87], [2.1, 10.4, 10.85], [0.0, 8.91, 10.87], [2.1, 8.91, 12.95], [0.0, 7.42, 12.95], [2.1, 5.94, 12.95], [0.0, 5.94, 15.05], [2.1, 10.39, 15.05], [0.0, 8.91, 15.05], [2.1, 8.91, 17.15], [0.0, 7.42, 17.15], [2.1, 5.94, 17.15], [0.0, 5.94, 19.25], [2.1, 10.39, 19.25], [0.0, 8.91, 19.25], [2.1, 8.91, 21.35], [0.0, 7.42, 21.35], [2.1, 5.94, 21.35], [4.2, 5.96, 23.46], [2.1, 10.37, 23.44], [4.2, 8.89, 23.45], [2.1, 8.89, 25.53], [4.2, 7.4, 25.61], [2.1, 5.97, 25.52], [4.2, 5.8, 27.68], [2.1, 10.45, 27.47], [4.2, 9.17, 27.43], [2.09, 1.6, 50.97], [4.19, 11.49, 49.36], [4.19, 1.59, 48.12], [2.1, 11.49, 48.15], [2.09, 1.59, 46.9], [4.19, 11.49, 45.39], [2.09, 1.59, 43.31], [4.19, 11.49, 41.81], [4.19, 1.59, 40.62], [2.09, 11.49, 40.66], [2.09, 1.59, 39.47], [4.19, 11.49, 37.97], [2.09, 1.59, 35.89], [4.19, 11.44, 34.43], [4.19, 1.56, 33.28], [2.09, 11.43, 33.17], [2.09, 1.62, 32.1], [4.19, 11.74, 30.34], [2.09, 9.51, 50.97], [4.19, 7.53, 49.36], [4.19, 9.51, 48.12], [2.1, 7.53, 48.15], [2.09, 9.51, 46.9], [4.19, 7.53, 45.39], [2.09, 9.51, 43.31], [4.19, 7.53, 41.81], [4.19, 9.51, 40.62], [2.09, 7.53, 40.66], [2.09, 9.51, 39.47], [4.19, 7.53, 37.97], [2.09, 9.51, 35.89], [4.19, 7.56, 34.35], [4.19, 9.5, 32.97], [2.09, 7.57, 33.06], [2.09, 9.54, 31.85], [4.19, 7.15, 30.02], [2.09, 5.55, 50.97], [4.19, 3.57, 49.36], [4.19, 5.55, 48.12], [2.1, 3.57, 48.15], [2.09, 5.55, 46.9], [4.19, 3.57, 45.39], [2.09, 5.55, 43.31], [4.19, 3.57, 41.81], [4.19, 5.55, 40.62], [2.09, 3.57, 40.66], [2.09, 5.55, 39.47], [4.19, 3.57, 37.97], [2.09, 5.55, 35.89], [4.19, 3.6, 34.51], [4.19, 5.59, 33.18], [2.09, 3.59, 33.31], [2.09, 5.49, 31.98], [4.19, 3.51, 30.68]], "relaxed_positions_A": [[0.0, 11.85, 6.72], [2.1, 4.44, 6.79], [0.0, 2.99, 6.63], [2.1, 2.96, 8.75], [4.2, 1.47, 8.78], [2.1, 0.02, 8.79], [0.0, 0.0, 10.87], [2.1, 4.46, 10.85], [0.0, 2.97, 10.87], [2.1, 2.97, 12.95], [0.0, 1.48, 12.95], [2.1, 0.0, 12.95], [0.0, 0.0, 15.05], [2.1, 4.45, 15.05], [0.0, 2.97, 15.05], [2.1, 2.97, 17.15], [0.0, 1.48, 17.15], [2.1, 0.0, 17.15], [0.0, 0.0, 19.25], [2.1, 4.45, 19.25], [0.0, 2.97, 19.25], [2.1, 2.97, 21.35], [0.0, 1.48, 21.35], [2.1, 0.0, 21.35], [-0.0, 11.84, 23.41], [2.1, 4.48, 23.45], [4.2, 3.0, 23.41], [2.1, 2.93, 25.5], [4.2, 1.46, 25.44], [2.1, 0.03, 25.48], [-0.0, 0.12, 27.64], [2.1, 4.43, 27.54], [-0.0, 2.97, 27.51], [0.0, 5.91, 6.72], [2.1, 10.37, 6.79], [0.0, 8.92, 6.63], [2.1, 8.89, 8.75], [4.2, 7.41, 8.78], [2.1, 5.96, 8.79], [0.0, 5.94, 10.87], [2.1, 10.4, 10.85], [0.0, 8.91, 10.87], [2.1, 8.91, 12.95], [0.0, 7.42, 12.95], [2.1, 5.94, 12.95], [0.0, 5.94, 15.05], [2.1, 10.39, 15.05], [0.0, 8.91, 15.05], [2.1, 8.91, 17.15], [0.0, 7.42, 17.15], [2.1, 5.94, 17.15], [0.0, 5.94, 19.25], [2.1, 10.39, 19.25], [0.0, 8.91, 19.25], [2.1, 8.91, 21.35], [0.0, 7.42, 21.35], [2.1, 5.94, 21.35], [4.2, 5.95, 23.48], [2.1, 10.36, 23.44], [4.2, 8.88, 23.46], [2.1, 8.87, 25.56], [4.2, 7.41, 25.64], [2.1, 5.95, 25.58], [4.2, 5.82, 27.71], [2.1, 10.5, 27.52], [4.2, 9.22, 27.45], [2.09, 1.68, 50.82], [4.19, 11.57, 49.21], [4.2, 1.68, 47.97], [2.1, 11.57, 47.99], [2.1, 1.68, 46.75], [4.19, 11.57, 45.23], [2.09, 1.68, 43.16], [4.19, 11.57, 41.65], [4.19, 1.68, 40.47], [2.09, 11.57, 40.5], [2.09, 1.68, 39.32], [4.19, 11.57, 37.81], [2.09, 1.68, 35.74], [4.19, 11.52, 34.23], [4.19, 1.65, 33.16], [2.09, 11.52, 33.07], [2.09, 1.72, 32.02], [4.19, 11.83, 30.36], [2.09, 9.6, 50.82], [4.19, 7.61, 49.21], [4.2, 9.59, 47.97], [2.1, 7.61, 47.99], [2.1, 9.59, 46.75], [4.19, 7.61, 45.23], [2.09, 9.59, 43.16], [4.19, 7.61, 41.65], [4.19, 9.59, 40.47], [2.09, 7.61, 40.5], [2.09, 9.59, 39.32], [4.19, 7.61, 37.81], [2.09, 9.59, 35.74], [4.19, 7.65, 34.17], [4.19, 9.59, 32.87], [2.09, 7.66, 32.99], [2.09, 9.62, 31.77], [4.19, 7.28, 30.13], [2.09, 5.64, 50.82], [4.19, 3.66, 49.21], [4.2, 5.63, 47.97], [2.1, 3.66, 47.99], [2.1, 5.64, 46.75], [4.19, 3.65, 45.23], [2.09, 5.63, 43.16], [4.19, 3.65, 41.65], [4.19, 5.63, 40.47], [2.09, 3.65, 40.5], [2.09, 5.63, 39.32], [4.19, 3.65, 37.81], [2.09, 5.63, 35.74], [4.19, 3.68, 34.32], [4.19, 5.67, 33.09], [2.09, 3.67, 33.21], [2.09, 5.59, 31.93], [4.19, 3.63, 30.66]], "largest_force_eV_per_A": 0.068}, "notes_on_the_results": {"warnings": ["Alone, the slab of TiPtGe has states deep in its gap, as a face that isn't fully reconstructed does. Its bare levels, the dipole and the work may therefore be far from a real surface's, and so may the line-up where the crystals hardly bond.", "The joined cell has next to no gap in r²SCAN, so the offsets depend on how the states there are filled."]}, "run_times": ["structure search with the learned potential PET-MAD and D3 (120 atoms): 158 s on 16 vCPUs (AMD EPYC).", "r²SCAN+rVV10 potentials and edges of a bulk crystal in our DFT code, 2 runs (3 to 6 atoms): 5 to 9 s each on 16 vCPUs (AMD EPYC).", "HSE06 band edges of a bulk crystal in our DFT code (3 atoms): 8 s on 16 vCPUs (AMD EPYC).", "HSE06 band edges of a bulk crystal in our DFT code (6 atoms): 27 s on 16 vCPUs (AMD EPYC).", "r²SCAN+rVV10 relaxation of a slab in our DFT code, 3 runs (54 to 120 atoms): 68 to 735 s each on 16 vCPUs (AMD EPYC, Intel Xeon).", "r²SCAN+rVV10 single point of a slab in our DFT code, 3 runs (54 to 120 atoms): 53 to 229 s each on 16 vCPUs (AMD EPYC, Intel Xeon)."]}